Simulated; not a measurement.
{"series": "Co at the Σ3 (111)[1-10] symmetric tilt boundary of fcc metals", "what_changes": "the host", "about": "These values are gathered from the members' own records, and the series may have further members that aren't given here. A pair of members is compared in the methods that have both. The methods disagree on it if two put it in opposite orders, each by more than any stated margin, and it's otherwise too close to tell if one is within that margin. Signs are counted likewise. A percentage is null where the mean size is within the margin. Agreement between methods doesn't show that they're right.", "quantities": [{"quantity": "segregation energy, in eV: the guest's lowest form at the boundary less its lowest in the bulk, so negative where it's bound", "methods_and_checks": ["r²SCAN relaxations, from a learned potential's search, with the other methods as single points on those structures, scaled to their own lattices. They're at 0 K, with one guest in a small periodic cell. In our tests on 14 cases in metals, twice the area moved the lowest segregation energy by 0.04 eV on average (6% of the mean size, and at most 0.20 eV), and the change in the work of separation by 0.05 eV on average (5% of the mean size, and at most 0.39 eV). Harder searches on other potentials found a form over 0.05 eV lower, in the bulk or at the boundary, in none of 40 random cases, and on the faces in 1 of 40. This sort missed its lab check, of segregation energies in metals. Differences between guests' enthalpies in one metal were off by 0.43 eV, or 139% of their measured size. The median of three of our higher-energy boundaries stood for a polycrystal. Ours is the lowest site's energy at 0 K, while a measurement is made hot, and averages over many sites."], "members": [{"member": "Cu", "r²SCAN": 0.01, "PBEsol": 0.03, "RPBE": 0.01}, {"member": "Rh", "r²SCAN": -0.06, "PBEsol": -0.07, "RPBE": -0.07}, {"member": "Ir", "r²SCAN": -0.11, "PBEsol": -0.14, "RPBE": -0.13}], "agreement": {"margin": 0.05, "PBEsol against r²SCAN": {"on_each_member's_sign": {"agree": 2, "disagree": 0, "too_close_to_tell": 1}, "on_each_pair's_order": {"agree": 2, "disagree": 0, "too_close_to_tell": 1}, "mean_difference": -0.00667, "mean_absolute_difference_as_percent_of_the_mean_size": 33.3, "mean_absolute_difference_in_changes_between_members_as_percent_of_their_mean_size": 41.7}, "RPBE against r²SCAN": {"on_each_member's_sign": {"agree": 2, "disagree": 0, "too_close_to_tell": 1}, "on_each_pair's_order": {"agree": 2, "disagree": 0, "too_close_to_tell": 1}, "mean_difference": -0.01, "mean_absolute_difference_as_percent_of_the_mean_size": 16.7, "mean_absolute_difference_in_changes_between_members_as_percent_of_their_mean_size": 16.7}}}, {"quantity": "change in the ideal work of separation, in eV for each guest, when the boundary is parted into two free faces, with the guest in its lowest form on or just under either face", "methods_and_checks": ["r²SCAN relaxations, from a learned potential's search, with the other methods as single points on those structures, scaled to their own lattices. They're at 0 K, with one guest in a small periodic cell. In our tests on 14 cases in metals, twice the area moved the lowest segregation energy by 0.04 eV on average (6% of the mean size, and at most 0.20 eV), and the change in the work of separation by 0.05 eV on average (5% of the mean size, and at most 0.39 eV). Harder searches on other potentials found a form over 0.05 eV lower, in the bulk or at the boundary, in none of 40 random cases, and on the faces in 1 of 40. This sort passed its lab check, of the sign of a guest's effect on cohesion in metals. Most of those measurements are loose, and the size of the change is unchecked."], "members": [{"member": "Cu", "r²SCAN": 0.0, "PBEsol": 0.04, "RPBE": 0.02}, {"member": "Rh", "note": "In r²SCAN, on the faces, the cell without the guest is magnetic, which may be an artefact.", "r²SCAN": -0.2, "PBEsol": -0.08, "RPBE": -0.12}, {"member": "Ir", "r²SCAN": -0.18, "PBEsol": -0.04, "RPBE": -0.08}], "agreement": {"margin": 0.05, "PBEsol against r²SCAN": {"on_each_member's_sign": {"agree": 1, "disagree": 0, "too_close_to_tell": 2}, "on_each_pair's_order": {"agree": 2, "disagree": 0, "too_close_to_tell": 1}, "mean_difference": 0.1, "mean_absolute_difference_as_percent_of_the_mean_size": 78.9, "mean_absolute_difference_in_changes_between_members_as_percent_of_their_mean_size": 50.0}, "RPBE against r²SCAN": {"on_each_member's_sign": {"agree": 2, "disagree": 0, "too_close_to_tell": 1}, "on_each_pair's_order": {"agree": 2, "disagree": 0, "too_close_to_tell": 1}, "mean_difference": 0.0667, "mean_absolute_difference_as_percent_of_the_mean_size": 52.6, "mean_absolute_difference_in_changes_between_members_as_percent_of_their_mean_size": 40.0}}}]}